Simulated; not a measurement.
{"subject": "a clean grain boundary", "material": "C (diamond)", "boundary": "Σ3 (771)/(113)[1-10] asymmetric tilt boundary", "method": "Plane-wave PAW DFT in our DFT code, at 0 K, without vibrations or spin–orbit coupling. The cell is a periodic bicrystal of 250 atoms, with two equivalent boundaries about 11 Å apart. r²SCAN relaxed its atoms (to 0.01 eV/Å, from a shaken start in place of the program's test for saddles) and its third vector, with the other two held at r²SCAN's bulk lattice. The boundary's energy is the bicrystal's excess over the perfect crystal, on the same k-points in the plane. The work of separation is the energy to part one boundary into two faces in the same repeat, so it has no plastic work and no larger reconstruction. The faces are as the cut leaves them, and may keep part of the boundary. r²SCAN relaxed the faces on a coarser mesh, and their energy is on the bicrystal's. The values in HSE06 and PBEsol are single points on r²SCAN's structures, scaled evenly to each method's own bulk volume. The bicrystal's mesh has 7 k-points (5 in HSE06), a Gaussian smearing of 0.01 eV is extrapolated to none, and the smooth cutoff's middle is 450 eV in r²SCAN, 390 eV in HSE06 and 450 eV in PBEsol. The search for lower electronic states was on for these energies.", "search": "Potentials only proposed the structures. 4,893 trials, many with annealing, varied the grains' slide and the boundary's number of atoms, in repeats of up to 2 coincidence cells. Most ran on Tersoff's and Kumagai's potentials for silicon, scaled to this lattice, and the learned potential PET-MAD ranked the best. The first two searches, which were independent, ended on the same energy. r²SCAN relaxed 2 candidates, and this is the lowest that ended soundly, or the simplest within 0.003 J/m² plus 0.7% of it. The cut is the weakest that the potential found among 150 flat and wavy ones, with the two weakest compared in r²SCAN.", "lab_check": "Our energies of semiconductors' boundaries have no lab check, as we found no usable measurement in Si or Ge.", "our_tests": "These are of samples from all our crystals. Of 62 boundaries searched again, about three times as long and from other seeds, 4 fell by 3 to 5% in energy and no other by over 1%. In 30, grains 1.7 times as thick changed the energy by 1.3% on average (at most 6.5%), and the excess volume by 0.03 Å (10% of its mean). Relaxing 13 again, with no symmetry and the program's own tolerances and test for saddles, left 12 within 0.5%, while one grain of the other transformed. On six, VASP's r²SCAN was within 3% of our DFT code's in the work of separation, and in the energy within 4%, or 0.003 J/m² for a twin of 0.02.", "doubts": ["Its work of separation is an upper bound, as a larger repeat or a further search may find a weaker cut.", "Some of these results are doubtful; see the notes after them."], "geometry": {"disorientation_deg": 60.0, "lower_grain's_directions": {"x": "[1-10]", "y": "[1 1 -14]"}, "r²SCAN_lattice_constants_A": [3.56, 3.56, 3.56], "in_series": ["the misorientation of the (111) twin, on other planes through [1-10], at 29.5° (the plane's inclination to (111))"]}, "boundary_energy_J_m2": {"r²SCAN": 2.228, "HSE06": 2.326, "PBEsol": 2.133}, "work_of_separation_J_m2": {"r²SCAN": 8.51, "HSE06": 8.98, "PBEsol": 8.71}, "agreement": "The methods agree on the sign of the boundary's energy, and span 9% of r²SCAN's value. The methods agree on the sign of the work of separation, and span 6% of r²SCAN's value.", "r²SCAN_plain_faces": {"about": "r²SCAN relaxed the perfect crystal's slab, 14 Å thick or more and in its smallest repeat, at the flat cut on this plane that the potential found weakest. Where the grains' planes differ, it's the mean of their two slabs. The work to those faces is the work of that cleaving less the boundary's energy.", "work_of_cleaving_the_perfect_crystal_J_m2": 11.54, "work_of_separation_to_those_faces_J_m2": 9.31}, "r²SCAN_form": {"about": "A bond joins atoms within 1.93 Å. An atom is disturbed if its nearest shells, of twelve or more atoms, lie, as a root mean square, over a tenth of the shortest bond from their places in either grain. A hole's radius is the distance from its middle to the nearest nucleus. Counts are for one boundary.", "excess_volume_A3_per_A2": 0.16, "repeat_in_coincidence_cells": 2, "repeat's_area_A2": 63.1, "the_boundary's_plane_is": "no mirror or glide plane", "disturbed_atoms_per_nm2": 69.8, "net_bonds_missing_per_nm2": 1.6, "bonds_cut_in_separation_per_nm2": 25.4, "shortest_distances_A": {"bicrystal": {"C–C": 1.43}, "bulk": {"C–C": 1.54}}, "roomiest_hole's_radius_A": {"bicrystal": 1.89, "bulk": 1.54}}, "r²SCAN_sites": {"about": "The 12 most disturbed of the boundary's unlike sites, and then the bulk's.", "columns": ["element", "height_over_the_boundary_A", "in_each_repeat", "bonds", "shortest_bond_A", "mean_bond_A", "voronoi_volume_A3", "bader_charge_e", "moment_muB"], "rows": [["C", -1.38, 1, 4, 1.45, 1.55, 5.7, 0.04, 0.01], ["C", -1.08, 1, 3, 1.5, 1.52, 7.3, -0.1, 0.28], ["C", 0.65, 1, 4, 1.53, 1.55, 5.7, -0.01, 0.0], ["C", 1.82, 1, 4, 1.55, 1.6, 6.5, -0.04, 0.0], ["C", 1.82, 1, 4, 1.55, 1.6, 6.5, -0.04, 0.0], ["C", 2.05, 1, 4, 1.54, 1.55, 5.8, 0.0, 0.0], ["C", -0.39, 1, 4, 1.54, 1.55, 5.8, -0.01, 0.0], ["C", 0.98, 1, 4, 1.54, 1.55, 5.7, -0.01, 0.0], ["C", 0.99, 1, 4, 1.54, 1.55, 5.7, -0.01, 0.0], ["C", -0.39, 1, 4, 1.54, 1.55, 5.8, -0.01, 0.0], ["C", -1.45, 1, 4, 1.54, 1.55, 5.8, -0.01, 0.0], ["C", -1.45, 1, 4, 1.54, 1.55, 5.8, -0.01, 0.0], ["C", "bulk", null, 4, 1.54, 1.54, 5.6, 0.0, 0.0]]}, "band_edges_eV": {"about": "The bicrystal's levels are of its sampled k-points alone, which can miss their extremes by tenths of an eV, and a level within about 0.05 eV of an edge can't be told from it. The grains' edges are the perfect crystal's, aligned by the potentials at the atoms in their middles, and where the grains differ, the edge nearer to midgap is taken, and their offset alone narrows the cell's gap. A level beyond its edge, or a gap wider than the crystal's, comes from that sampling or the thin grains, and means only that no level was found in the gap there.", "r²SCAN": {"gap": 1.85, "the_perfect_crystal's_gap": 4.36, "highest_filled_level_over_the_valence_edge": -0.02, "lowest_empty_level_over_the_conduction_edge": -2.38, "upper_grain's_edges_over_the_lower's": -0.16}, "HSE06": {"gap": 2.61, "the_perfect_crystal's_gap": 5.36, "highest_filled_level_over_the_valence_edge": 0.02, "lowest_empty_level_over_the_conduction_edge": -2.56, "upper_grain's_edges_over_the_lower's": -0.16}, "PBEsol": {"gap": 1.58, "the_perfect_crystal's_gap": 4.04, "highest_filled_level_over_the_valence_edge": -0.04, "lowest_empty_level_over_the_conduction_edge": -2.34, "upper_grain's_edges_over_the_lower's": -0.16}}, "r²SCAN_other_forms": [{"repeat_in_coincidence_cells": 2, "boundary_energy_J_m2": 2.265, "excess_volume_A3_per_A2": 0.1}], "r²SCAN_structure": {"about": "The relaxed bicrystal, in Cartesian Å. One boundary lies at z = 11.34, and the other at about -1.", "cell": [[5.035, 0.0, 0.0], [-1.259, 12.524, 0.0], [-2.517, 2.33, 22.673]], "atoms": ["C 1.89 11.49 0.03", "C -0.63 11.45 0.10", "C 0.63 0.36 0.33", "C 0.63 8.88 0.40", "C 3.14 8.88 0.40", "C 1.89 7.99 0.50", "C -0.63 7.99 0.50", "C 3.15 5.34 0.78", "C 0.63 5.33 0.79", "C 1.90 4.45 0.88", "C 4.40 4.45 0.88", "C 3.15 1.77 1.17", "C 4.54 1.00 1.32", "C 1.76 1.00 1.32", "C 0.63 2.01 1.34", "C 1.89 10.84 1.45", "C -0.63 10.77 1.49", "C 3.14 9.91 1.57", "C 0.63 9.91 1.57", "C -0.63 7.25 1.85", "C 1.89 7.25 1.85", "C 0.63 6.36 1.95", "C 3.15 6.37 1.95", "C 1.90 3.75 2.27", "C 4.39 3.75 2.27", "C 3.15 2.83 2.35", "C 0.63 2.94 2.43", "C 3.17 12.71 2.60", "C 0.60 12.71 2.60", "C 1.89 11.84 2.64", "C -0.63 11.80 2.68", "C 3.14 9.16 2.92", "C 0.64 9.16 2.92", "C -0.63 8.27 3.01", "C 1.89 8.27 3.02", "C 0.63 5.63 3.31", "C 3.15 5.64 3.32", "C 1.90 4.76 3.41", "C -0.64 4.76 3.42", "C 3.15 2.08 3.69", "C 0.63 2.11 3.72", "C 4.41 1.20 3.78", "C 1.88 1.20 3.78", "C 1.89 11.07 3.99", "C -0.63 11.05 4.01", "C 3.14 10.17 4.08", "C 0.63 10.18 4.09", "C -0.63 7.53 4.37", "C 1.89 7.52 4.37", "C 0.63 6.64 4.47", "C 3.15 6.65 4.47", "C 1.89 3.99 4.76", "C -0.63 3.99 4.76", "C 3.14 3.10 4.85", "C 0.63 3.11 4.87", "C 3.15 12.97 5.11", "C 0.63 12.97 5.11", "C 1.89 12.08 5.17", "C -0.63 12.08 5.18", "C 3.14 9.42 5.42", "C 0.63 9.42 5.44", "C -0.63 8.54 5.52", "C 1.88 8.53 5.53", "C 0.63 5.88 5.82", "C 3.15 5.89 5.82", "C 1.89 5.00 5.92", "C -0.63 5.00 5.92", "C 3.14 2.35 6.20", "C 0.63 2.35 6.21", "C -0.63 1.47 6.28", "C 1.89 1.45 6.30", "C 1.89 11.32 6.50", "C -0.63 11.32 6.51", "C 3.15 10.42 6.57", "C 0.63 10.44 6.60", "C -0.62 7.77 6.87", "C 1.87 7.77 6.87", "C 0.63 6.88 6.97", "C 3.15 6.90 6.98", "C 1.89 4.25 7.27", "C -0.63 4.25 7.27", "C 3.14 3.36 7.37", "C 0.64 3.36 7.37", "C -1.89 13.25 7.61", "C 0.63 13.20 7.65", "C 1.91 12.33 7.69", "C -0.66 12.33 7.69", "C 3.15 9.58 7.86", "C 0.63 9.70 7.94", "C -0.62 8.77 8.02", "C 1.87 8.77 8.02", "C 3.15 6.16 8.34", "C 0.63 6.16 8.34", "C 1.89 5.28 8.43", "C -0.63 5.27 8.43", "C 3.14 2.62 8.72", "C 0.63 2.62 8.72", "C -0.63 1.76 8.80", "C 1.89 1.69 8.84", "C -1.89 10.52 8.94", "C 2.02 11.53 8.97", "C -0.76 11.53 8.97", "C 0.63 10.76 9.12", "C -0.62 8.07 9.40", "C 1.88 8.07 9.40", "C 3.15 7.19 9.50", "C 0.63 7.19 9.50", "C -0.63 4.53 9.78", "C 1.88 4.54 9.78", "C 0.63 3.64 9.88", "C 3.14 3.65 9.88", "C -1.89 12.17 9.96", "C -0.63 1.07 10.19", "C 0.63 13.56 10.26", "C -1.89 9.95 10.39", "C 0.63 10.05 10.46", "C 1.89 9.13 10.58", "C -0.63 9.13 10.58", "C 3.15 6.44 10.84", "C 0.63 6.46 10.86", "C 1.88 5.56 10.95", "C -0.63 5.56 10.95", "C 3.14 1.39 11.01", "C 0.64 1.39 11.01", "C -1.89 11.30 11.18", "C 3.14 2.91 11.26", "C 0.63 2.91 11.26", "C 0.63 11.29 11.33", "C -0.66 8.39 11.94", "C 1.92 8.39 11.94", "C -1.89 7.44 11.99", "C -0.64 11.61 12.03", "C 1.90 11.61 12.03", "C 0.63 7.52 12.05", "C -0.63 3.28 12.06", "C 1.89 3.28 12.07", "C -0.63 4.79 12.32", "C 1.89 4.80 12.32", "C -0.64 13.14 12.34", "C 1.90 13.14 12.34", "C 0.63 5.18 13.13", "C 3.15 5.16 13.13", "C 0.63 13.50 13.13", "C -1.89 13.51 13.14", "C 2.29 9.30 13.16", "C -1.04 9.30 13.16", "C -0.67 10.81 13.36", "C 1.93 10.81 13.36", "C -1.89 6.67 13.38", "C 0.63 6.71 13.39", "C 1.89 2.51 13.40", "C -0.63 2.51 13.40", "C 0.63 11.17 14.16", "C 1.89 7.05 14.20", "C -0.63 7.05 14.20", "C -1.89 11.25 14.20", "C 0.63 2.88 14.20", "C 3.15 2.88 14.21", "C 0.63 12.72 14.45", "C 0.63 4.41 14.47", "C -0.67 8.56 14.47", "C 1.93 8.56 14.47", "C -1.89 4.40 14.47", "C -1.89 12.75 14.48", "C 0.63 8.95 15.23", "C -0.62 13.11 15.27", "C 1.88 13.12 15.27", "C -0.63 4.78 15.28", "C 1.89 4.78 15.28", "C -1.89 8.93 15.33", "C 0.63 10.45 15.52", "C 1.89 6.29 15.54", "C -0.63 6.29 15.54", "C 0.63 2.12 15.54", "C 3.14 2.12 15.54", "C -1.89 10.46 15.55", "C -1.89 6.67 16.33", "C -0.63 10.84 16.34", "C 1.88 10.84 16.34", "C -0.63 2.49 16.35", "C 1.88 2.50 16.35", "C 0.63 6.67 16.36", "C 0.63 8.18 16.60", "C -0.63 12.36 16.61", "C 1.88 12.36 16.61", "C -0.63 4.01 16.62", "C 1.88 4.01 16.62", "C -1.89 8.18 16.63", "C -1.89 4.39 17.41", "C -1.88 12.74 17.42", "C 0.63 12.74 17.42", "C -0.63 8.56 17.42", "C 1.89 8.56 17.42", "C 0.63 4.40 17.44", "C -1.89 5.92 17.63", "C -0.63 10.08 17.68", "C 1.89 10.08 17.68", "C -1.88 14.26 17.69", "C 0.62 14.26 17.69", "C 0.63 5.90 17.73", "C -1.89 2.10 18.48", "C -1.89 10.45 18.49", "C -0.67 6.29 18.49", "C 1.93 6.29 18.49", "C 0.63 10.45 18.49", "C 0.63 2.13 18.51", "C -1.89 11.97 18.75", "C -1.89 3.61 18.76", "C 0.63 11.97 18.76", "C -0.63 7.80 18.76", "C 1.89 7.80 18.76", "C 0.63 3.69 18.80", "C -3.15 12.34 19.56", "C -0.63 12.35 19.56", "C 0.63 8.15 19.57", "C -1.89 8.18 19.58", "C 1.93 4.04 19.60", "C -0.67 4.04 19.60", "C 2.29 5.55 19.80", "C -1.03 5.55 19.80", "C -3.15 13.86 19.82", "C -0.63 13.87 19.83", "C -1.89 9.69 19.83", "C 0.63 9.68 19.83", "C -1.90 14.24 20.62", "C 0.64 14.24 20.62", "C -0.63 10.06 20.64", "C 1.89 10.06 20.64", "C -3.15 11.58 20.89", "C -0.63 11.57 20.89", "C 0.63 7.33 20.91", "C 1.90 3.24 20.93", "C -0.64 3.24 20.93", "C -1.89 7.41 20.97", "C 1.92 6.46 21.02", "C -0.66 6.46 21.02", "C 0.63 3.56 21.63", "C -1.88 11.94 21.70", "C 0.63 11.95 21.70", "C -1.89 3.55 21.78", "C 0.62 13.47 21.95", "C -1.88 13.47 21.95", "C -3.15 9.30 22.01", "C -0.63 9.29 22.01", "C 0.63 8.39 22.10", "C -1.89 8.42 22.12", "C 1.89 5.73 22.38", "C -0.63 5.73 22.38", "C 0.63 4.81 22.50", "C -1.89 4.90 22.57"]}, "notes_on_the_results": {"doubts": ["Few or none of the search's random starts led straight to this form, so a lower one may well exist.", "The grains are distorted even in their middles (an atom's neighbours lie up to 0.18 Å from their places), so the two boundaries interact. ", "Its other forms may differ from it only in their grains' thickness.", "In r²SCAN and HSE06 the bicrystal is spin-polarised.", "In r²SCAN, HSE06 and PBEsol the cleaved cell is spin-polarised."]}, "run_times": ["search for the boundary's low forms, on Tersoff's potential for silicon (in LAMMPS) and the learned potential PET-MAD, 2 runs: 1,270 to 1,591 s each on 16 vCPUs (AMD EPYC, Intel Xeon).", "search for the boundary's low forms, on Kumagai's potential for silicon (in LAMMPS) and the learned potential PET-MAD, 2 runs: 1,348 to 1,771 s each on 16 vCPUs (AMD EPYC).", "r²SCAN relaxation of the bulk, in our DFT code (2 atoms): 4 s on 16 vCPUs (AMD EPYC).", "r²SCAN relaxation of one form of the boundary, with single points of it and of the perfect crystal, in our DFT code, 2 runs (250 atoms): 133 to 135 s each on 32 vCPUs (Intel Xeon).", "r²SCAN single points of the bicrystal and the perfect crystal, in our DFT code (250 atoms): 332 s on 32 vCPUs (AMD EPYC).", "search for the weakest cut, on the learned potential PET-MAD (250 atoms): 358 s on 16 vCPUs (AMD EPYC).", "r²SCAN relaxation and single point of the cleaved cell, in our DFT code, 2 runs (250 atoms): 1,531 to 1,912 s each on 32 vCPUs (AMD EPYC).", "HSE06 relaxation of the bulk, in our DFT code (2 atoms): 16 s on 16 vCPUs (AMD EPYC).", "HSE06 single points of the bicrystal and the perfect crystal, in our DFT code (250 atoms): 98 s on one H100.", "HSE06 single point of the cleaved cell, in our DFT code (250 atoms): 151 s on one H100.", "PBEsol relaxation of the bulk, in our DFT code (2 atoms): 5 s on 16 vCPUs (AMD EPYC).", "PBEsol single points of the bicrystal and the perfect crystal, in our DFT code (250 atoms): 16 s on one H100.", "PBEsol single point of the cleaved cell, in our DFT code (250 atoms): 33 s on one H100.", "r²SCAN single points of the bicrystal and the perfect crystal, in our DFT code (250 atoms): 36 s on one H100.", "search for the perfect crystal's weakest flat cut, on the learned potential PET-MAD (80 atoms): 48 s on 8 vCPUs (AMD EPYC).", "r²SCAN relaxation and single point of the cleaved cell, in our DFT code (80 atoms): 41 s on one H100.", "r²SCAN relaxation and single point of the cleaved cell, in our DFT code (28 atoms): 106 s on 8 vCPUs (Intel Xeon)."]}